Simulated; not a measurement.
{"formula": "Li3RaSb2", "space_group": "C2/m", "property": "orbital make-up of the electronic states", "method": {"name": "r²SCAN+rVV10, with Löwdin's projections of the states", "program": "our DFT code", "known_error": "In our tests on 61 crystals, our DFT code and VASP agreed within 0.05 eV on a centre and 1 point on a share nine times in ten, but another choice of orbitals often changes a share by 10 to 60% of itself, and typically moves a centre by 0.1 eV, or by 0.3 for an early metal's d and 0.7 for a metal's p."}, "notes": ["Our DFT code projects the states on free atoms' orbitals, made orthogonal by Löwdin's method, and our own script averages over energy, so counts and shares are approximate.", "A shell's centre is the mean energy of the middle 80% of its filled states, over all its element's atoms, and its marks are the means around their 10% and 90% points. Its count includes its share of the bonds, so a formally empty shell has one too.", "Energies are from the valence-band top, and states are counted down to −17 eV. A shell may have gaps between its marks, so its centre is a mean and needn't be a level. Weight in a distant band can pull a mark far out, and the centre too.", "The shares of the highest filled and the lowest empty state are means over any states that are degenerate with them. Those within 0.3 eV can differ, since a flatter band nearby can outweigh that state.", "The rest of the states lies in shells that aren't named, such as most elements' outer s, or in no orbital, as between the atoms. Most metals' empty p shells aren't projected on, so their neighbours' counts and shares take in part of that weight.", "The empty d shell of Ra is projected on for the shares, and not for the counts.", "The d shell of Ra is wide enough to take in part of the neighbours' states, so its weight in the filled states can be too high.", "These states are calculated without spin–orbit coupling, which would split Sb 5p.", "The remaining notes are on the crystal's structure and ground state.", "Nearly all the compounds of Ra from which the hull is built are copies of like elements' compounds, so a missing competing phase is likelier than usual."], "caution": "The crystal's structure or ground state is in some doubt; see the notes after the results.", "values": {"filled_shells": {"Sb 5s": {"electrons_per_atom": 1.7, "centre_eV": -8.58, "lower_mark_eV": -9.9, "upper_mark_eV": -7.2}, "Sb 5p": {"electrons_per_atom": 4.6, "centre_eV": -1.76, "lower_mark_eV": -3.2, "upper_mark_eV": -0.7}}, "shares_within_0.3_eV_of_the_valence_band_top_percent": {"Sb 5p": 88, "Ra 6d": 8, "the rest": 4}, "shares_within_0.3_eV_of_the_conduction_band_bottom_percent": {"Sb 5p": 48, "Ra 6d": 17, "Sb 5s": 4, "the rest": 30}, "shares_of_the_highest_filled_state_percent": {"Sb 5p": 92, "Ra 6d": 5, "the rest": 3}, "shares_of_the_lowest_empty_state_percent": {"Sb 5p": 47, "Ra 6d": 17, "Sb 5s": 4, "the rest": 32}}, "structure": {"cell": {"a": 17.16, "b": 4.826, "c": 8.455, "beta": 114.11}, "sites": [["Li", "4i", 0.0242, 0, 0.3513], ["Li", "4i", 0.3143, 0, 0.5448], ["Li", "4i", 0.3968, 0, 0.3148], ["Ra", "4i", 0.1519, 0, 0.0838], ["Sb", "4i", 0.1764, 0, 0.6586], ["Sb", "4i", 0.4798, 0, 0.8181]], "relaxed_in": "r²SCAN+rVV10", "starting_structure": "a guess, made by putting other elements into another crystal's structure, with its cell estimated from like compounds, by learned potentials and a fit to DFT's volumes"}, "ground_state": {"method": "r²SCAN+rVV10", "program": "our DFT code", "energy_above_hull_meV_per_atom": 17, "magnetic_order": "none"}, "notes_on_the_results": {"notes": ["The remaining notes are on the crystal's structure and ground state.", "In r²SCAN+rVV10, a gap as narrow as this crystal's is often half the real one, or less."]}, "run_times": {"this_property": ["Our DFT code, r²SCAN+rVV10 single point with density of states, 2 runs (12 atoms, 196 k-points, 1,008-point k-mesh for the density of states): 28 to 71 s each on 16 vCPUs.", "Of these, the runs added for the analysis of the shells (methods run: r²SCAN+rVV10) used 7.5 vCPU-minutes.", "Of these, the runs added for the analysis of the band edges (methods run: r²SCAN+rVV10) used 19 vCPU-minutes.", "A calculation may also rest on runs that weren't added for it."]}}